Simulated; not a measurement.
{"property": "how strain changes a point defect's energies", "host": "wurtzite GaN", "formula": "GaN", "defect": "P on a site of N paired with an interstitial F", "symbol": "P_N–F_i", "method": "Plane-wave PAW DFT, in a supercell of 156 sites with one k-point away from Γ, Gaussian smearing of 0.01 eV and no symmetry, at 0 K and without vibrations, dispersion or spin–orbit coupling. Each charge starts from its own lowest site, structure and spin, which a search of many sites, rebonded shapes and random moves had found in r²SCAN and HSE06, without strain and with an older build. HSE06 relaxed the atoms to 0.005 eV/Å without strain, and to 0.01 at each strain of the series. DD-r²SCAN and r²SCAN each moved the atoms again, without strain. Each method has its own lattice and elastic constants, and its cutoff's middle is 510 eV in HSE06, 570 eV in DD-r²SCAN and 570 eV in r²SCAN. DD-r²SCAN is a dielectric-dependent global hybrid on r²SCAN, whose 18.4% of exact exchange is the inverse of r²SCAN's optical permittivity. G₀W₀ gives only the slope of the host's gap, on r²SCAN's orbitals and lattice and among 6×6×2 k-points, and warned that its gap or screening isn't converged. Each relaxed cell was searched for lower electronic states. A strained one starts from the unstrained structure and magnetic order, so another form may come lower under strain. Dipoles come from the stress less the perfect supercell's, averaged over the defect's own symmetry. Charged formation energies have Kumagai and Oba's correction, with r²SCAN's static permittivity and its slope in the strain. Their dipoles take the band edge's own slope, in place of the program's estimated offset.", "known_error": "Against measurements, and as a share of their mean size, HSE06 missed the volumes of 12 dopants in Si, Ge, GaAs and diamond by 20% on average, the pressure shifts of 16 levels in Si, Ge, GaAs and InP by 19%, and the traceless dipoles of 6 defects in Si and diamond by 26%, with every clear sign right. Most of those levels' shifts are largely the band's own. No other host was checked, and so no oxide or nitride.", "definitions": "Strain and stress are positive in tension. The conventional cell's a lies along x and its b in the plane of x and y, and tensors are listed as xx, yy, zz, yz, xz and xy. The elastic dipole is minus the formation energy's slope in the strain, with the atoms' chemical potentials fixed. The relaxation volume is that energy's slope in the pressure, where 1 Å³ is 6.24 meV/GPa. It's the crystal's change of volume at a fixed number of sites. An atom's listed neighbours are only its nearest, and may leave out bonds that are over about a tenth longer. A charged defect's values depend on where its electrons go, and have the Fermi level tied to the valence band's top unless they name the conduction band. Where a strain splits either edge, dipoles and slopes take its mean, while the series takes the highest valence state and the lowest conduction one. Under biaxial strain the crystal is a film on the named plane with a free face, and under uniaxial stress a bar along the named direction with free sides, both by linear elasticity. Slopes are for the printed orientation under each equivalent plane or direction. The series takes at each sign the one that lowers the energy most, as if the defect could turn. Each charge is oriented and turned by itself, so the difference of two charges' printed slopes needn't be a level's. The values hold only for the printed form and its copies under the host's symmetry. Any form on an unlike site or along an unlike bond (basal instead of along c, or the reverse) wasn't strained, though it can lie close in energy and have slopes of the other sign.", "notes": [], "host_crystal": {"space_group": "P6_3mc", "a_b_c_Å": {"HSE06": [3.185, 3.185, 5.178], "DD-r²SCAN": [3.171, 3.171, 5.157], "r²SCAN": [3.184, 3.184, 5.184]}, "volume_per_atom_Å3": {"HSE06": 11.37, "DD-r²SCAN": 11.23, "r²SCAN": 11.38}, "bulk_modulus_GPa": {"HSE06": 199, "DD-r²SCAN": 209, "r²SCAN": 196}, "elastic_constants_in_HSE06_GPa": {"C11": 368, "C12": 134, "C13": 96, "C33": 402, "C44": 101, "C66": 117}, "band_gap_eV": {"HSE06": 3.22, "DD-r²SCAN": 3.81, "r²SCAN": 2.37}, "gap_under_pressure_meV_per_GPa": {"HSE06": 38.6, "DD-r²SCAN": 37.6, "r²SCAN": 35.7, "G₀W₀": 46.2}, "dipole_to_add_per_unit_charge_for_the_conduction_band_in_HSE06_eV": [5.9, 5.9, 11.2, 0.0, 0.0, 0.0]}, "states": [{"charge": 3, "net_spin_μB": 0, "structure_in_HSE06": {"point_group_within_0.1_Å": "1", "in_words": "One F has 1 Ga at 1.93 Å and 2 Ga at 2.21 Å, and lies 0.73 Å from a site of N, which in the perfect crystal has 4 neighbours at a mean 1.95 Å. One P lies between the sites, with 2 N at 1.70 to 1.77 Å, 1 Ga at 2.15 Å and 1 Ga at 2.45 Å. One Ga has 2 N at 1.82 to 1.84 Å and 1 P at 2.15 Å, and lies 0.69 Å from a site of Ga, which in the perfect crystal has 4 neighbours at a mean 1.95 Å. The host's other largest moves are N by 0.59 Å, Ga by 0.38 Å, Ga by 0.38 Å and Ga by 0.36 Å.", "nearest_atoms_Å": ["F 1.53 -0.56 -0.31", "Ga -0.64 1.04 0.90", "P -0.89 -0.49 -0.60", "N -2.56 -0.63 -0.31", "N -0.78 0.39 -2.13", "N -0.76 0.59 2.66", "N -0.74 2.62 -0.05", "Ga 2.73 0.64 0.59", "Ga 0.94 -0.49 -2.43", "Ga 0.75 -2.46 0.51", "Ga -2.63 -0.55 -2.32"]}, "Bader_charges_and_volumes_in_HSE06": "F -0.83 e and 11.0 Å³; P +1.03 e and 12.1 Å³; Ga +1.37 e and 11.1 Å³; the perfect host's Ga +1.69 e and 9.1 Å³; the perfect host's N -1.69 e and 13.7 Å³", "elastic_dipole_eV": {"HSE06": [35.5, 41.0, 21.6, 6.5, 1.7, 4.7], "DD-r²SCAN": [36.5, 42.5, 21.7, 6.7, 1.5, 4.9], "r²SCAN": [36.2, 41.9, 21.2, 6.4, 1.5, 4.5]}, "relaxation_volume_Å3": {"HSE06": 26.3, "DD-r²SCAN": 25.7, "r²SCAN": 27.0}, "relaxation_volume_with_the_Fermi_level_at_the_conduction_band_Å3": {"HSE06": 44.9, "DD-r²SCAN": 43.8, "r²SCAN": 44.2}, "slopes_of_the_formation_energy": {"meV_per_%_of_biaxial_strain": {"(0 0 1)": {"HSE06": -661, "DD-r²SCAN": -686, "r²SCAN": -681}}, "meV_per_%_of_strain_under_uniaxial_stress": {"[1 0 0]": {"HSE06": -188, "DD-r²SCAN": -191, "r²SCAN": -192}, "[1 1 0]": {"HSE06": -296, "DD-r²SCAN": -306, "r²SCAN": -301}, "[0 1 0]": {"HSE06": -190, "DD-r²SCAN": -195, "r²SCAN": -197}}}}, {"charge": 1, "net_spin_μB": 0, "structure_in_HSE06": {"point_group_within_0.1_Å": "m", "in_words": "One F lies between the sites, with 1 P at 1.65 Å and 1 Ga at 1.94 Å. One P has 1 F at 1.65 Å and 3 Ga at 2.21 to 2.23 Å, and lies 0.41 Å from a site of N, which in the perfect crystal has 4 neighbours at a mean 1.95 Å. One Ga has 3 N at 1.89 to 1.92 Å and 1 F at 1.94 Å, and lies 0.77 Å from a site of Ga, which in the perfect crystal has 4 neighbours at a mean 1.95 Å. The host's other largest moves are Ga by 0.41 Å, Ga by 0.41 Å and Ga by 0.35 Å.", "nearest_atoms_Å": ["F 0.51 0.29 0.11", "Ga -0.25 -0.14 -1.62", "P -0.26 -0.15 1.51", "N -1.89 -1.08 -1.55", "N -0.29 1.78 -1.66", "N 1.40 -1.14 -1.65", "Ga -2.17 -1.24 1.73", "Ga -0.29 2.03 1.96", "Ga 1.61 -1.27 1.96"]}, "Bader_charges_and_volumes_in_HSE06": "F -0.88 e and 9.5 Å³; P -0.11 e and 17.3 Å³; Ga +1.74 e and 8.5 Å³", "elastic_dipole_eV": {"HSE06": [25.0, 27.3, 29.2, 1.7, 3.0, -2.0], "DD-r²SCAN": [25.8, 28.3, 29.8, 1.8, 3.1, -2.2], "r²SCAN": [25.1, 27.5, 28.8, 1.7, 3.0, -2.1]}, "relaxation_volume_Å3": {"HSE06": 21.9, "DD-r²SCAN": 21.5, "r²SCAN": 22.2}, "relaxation_volume_with_the_Fermi_level_at_the_conduction_band_Å3": {"HSE06": 28.1, "DD-r²SCAN": 27.5, "r²SCAN": 27.9}, "slopes_of_the_formation_energy": {"meV_per_%_of_biaxial_strain": {"(0 0 1)": {"HSE06": -383, "DD-r²SCAN": -396, "r²SCAN": -391}}, "meV_per_%_of_strain_under_uniaxial_stress": {"[1 0 0], [1 1 0]": {"HSE06": -115, "DD-r²SCAN": -116, "r²SCAN": -116}, "[0 1 0]": {"HSE06": -161, "DD-r²SCAN": -167, "r²SCAN": -164}}}}, {"charge": -1, "net_spin_μB": 0, "structure_in_HSE06": {"point_group_within_0.1_Å": "m", "in_words": "One P has 4 Ga at 2.16 to 2.25 Å and 1 F at 2.37 Å, and lies on a site of N, which in the perfect crystal has 4 neighbours at a mean 1.95 Å. One F lies between the sites, with 2 Ga at 1.95 Å and 1 Ga at 2.13 Å. The host's other largest moves are Ga by 0.35 Å.", "nearest_atoms_Å": ["F -0.88 -0.50 -0.62", "P 0.88 0.50 0.62", "Ga -0.84 -2.29 -1.38", "Ga -2.41 0.42 -1.38", "Ga 0.75 0.43 -1.62", "Ga 2.64 1.51 1.36", "Ga 0.75 -1.62 1.28", "Ga -1.03 1.45 1.28"]}, "Bader_charges_and_volumes_in_HSE06": "P -1.07 e and 19.7 Å³; F -0.86 e and 8.2 Å³", "elastic_dipole_eV": {"HSE06": [26.9, 25.8, 30.7, 0.5, 0.8, 1.0], "DD-r²SCAN": [27.8, 26.7, 31.9, 0.5, 0.9, 1.0], "r²SCAN": [26.4, 25.3, 30.5, 0.5, 0.8, 0.9]}, "relaxation_volume_Å3": {"HSE06": 22.4, "DD-r²SCAN": 22.1, "r²SCAN": 22.4}, "relaxation_volume_with_the_Fermi_level_at_the_conduction_band_Å3": {"HSE06": 16.2, "DD-r²SCAN": 16.1, "r²SCAN": 16.6}, "slopes_of_the_formation_energy": {"meV_per_%_of_biaxial_strain": {"(0 0 1)": {"HSE06": -380, "DD-r²SCAN": -390, "r²SCAN": -374}}, "meV_per_%_of_strain_under_uniaxial_stress": {"[1 0 0], [1 1 0]": {"HSE06": -137, "DD-r²SCAN": -139, "r²SCAN": -133}, "[0 1 0]": {"HSE06": -115, "DD-r²SCAN": -116, "r²SCAN": -112}}}}], "levels": [{"transition": "(+3/+1)", "above_the_valence_band_eV": {"HSE06": 0.98, "DD-r²SCAN": 1.11, "r²SCAN": 0.36}, "growth_of_its_distance_from_the_valence_band_meV_per_GPa": {"HSE06": -14, "DD-r²SCAN": -13, "r²SCAN": -15}, "growth_of_its_distance_from_the_conduction_band_meV_per_GPa": {"HSE06": 52, "DD-r²SCAN": 51, "r²SCAN": 51}}, {"transition": "(+1/-1)", "above_the_valence_band_eV": {"HSE06": 1.5, "DD-r²SCAN": 1.65, "r²SCAN": 0.89}, "growth_of_its_distance_from_the_valence_band_meV_per_GPa": {"HSE06": 2, "DD-r²SCAN": 2, "r²SCAN": 1}, "growth_of_its_distance_from_the_conduction_band_meV_per_GPa": {"HSE06": 37, "DD-r²SCAN": 36, "r²SCAN": 35}}], "agreement_of_the_methods": "Each of the defect's volumes and slopes has 3 methods. Of the 19 that aren't close to zero, they agree on every sign, and their range is a median 3% of the largest size. They agree on the order of the charges' volumes.", "series_in_HSE06": {"hydrostatic_pressure": {"volume_change_%": [-1.5, 0.0, 1.5], "pressure_GPa": [3.09, 0.0, -2.88], "band_gap_eV": [3.341, 3.225, 3.11], "charge_+3": {"change_in_formation_energy_meV": [491, 0, -484], "the_same_at_the_conduction_band_meV": [839, 0, -829], "mean_distance_from_F_to_its_1_nearest_Ga_Å": [1.922, 1.926, 1.93], "mean_distance_from_P_to_its_2_nearest_N_Å": [1.738, 1.739, 1.74]}, "charge_+1": {"change_in_formation_energy_meV": [412, 0, -402], "the_same_at_the_conduction_band_meV": [528, 0, -516], "mean_distance_from_F_to_its_1_nearest_P_Å": [1.653, 1.653, 1.654], "mean_distance_from_P_to_its_1_nearest_F_Å": [1.653, 1.653, 1.654]}, "charge_-1": {"change_in_formation_energy_meV": [424, 0, -412], "mean_distance_from_P_to_its_4_nearest_Ga_Å": [2.207, 2.216, 2.225], "mean_distance_from_F_to_its_3_nearest_Ga_Å": [2.001, 2.007, 2.012]}, "(+3/+1)_above_the_valence_band_eV": [0.936, 1.017], "(+1/-1)_above_the_valence_band_eV": [1.505, 1.499, 1.494]}, "biaxial_strain_on_(0 0 1)": {"strain_%": [-2.0, -1.0, 0.0, 1.0, 2.0], "stress_GPa": [-9.77, -4.71, 0.0, 4.37, 8.4], "volume_change_per_unit_strain": 1.52, "band_gap_eV": [3.321, 3.282, 3.225, 3.094, 2.944], "rise_of_the_valence_top_beyond_its_mean_slope_meV": [15, 4, 0, 62, 137], "charge_+3": {"change_in_formation_energy_meV": [1357, 670, 0, -474, -905], "the_same_at_the_conduction_band_meV": [1645, 841, 0, -866, -1748], "mean_distance_from_F_to_its_1_nearest_Ga_Å": [1.915, 1.921, 1.926, 1.932, 1.94], "mean_distance_from_P_to_its_2_nearest_N_Å": [1.727, 1.733, 1.739, 1.745, 1.749]}, "charge_+1": {"change_in_formation_energy_meV": [792, 390, 0, -318, -618], "the_same_at_the_conduction_band_meV": [888, 447, 0, -449, -899], "mean_distance_from_F_to_its_1_nearest_P_Å": [1.646, 1.65, 1.653, 1.657, 1.66], "mean_distance_from_P_to_its_1_nearest_F_Å": [1.646, 1.65, 1.653, 1.657, 1.66]}, "charge_-1": {"change_in_formation_energy_meV": [768, 382, 0, -437, -876], "mean_distance_from_P_to_its_4_nearest_Ga_Å": [2.199, 2.207, 2.216, 2.225, 2.235], "mean_distance_from_F_to_its_3_nearest_Ga_Å": [1.984, 1.996, 2.007, 2.017, 2.028]}, "(+1/-1)_above_the_valence_band_eV": [1.487, 1.496, 1.499, 1.44, 1.37]}, "uniaxial_stress_along_[1 0 0]_unless_another_is_named": {"strain_%": [-1.0, 0.0, 1.0], "stress_GPa": [-3.15, 0.0, 3.02], "volume_change_per_unit_strain": 0.52, "band_gap_eV": [3.206, 3.225, 3.166], "rise_of_the_valence_top_beyond_its_mean_slope_meV": [39, 0, 36], "charge_+3": {"direction": ["[1 0 0]", null, "[1 1 0]"], "change_in_formation_energy_meV": [299, 0, -206], "the_same_at_the_conduction_band_meV": [242, 0, -383], "mean_distance_from_F_to_its_1_nearest_Ga_Å": [1.924, 1.926, 1.92], "mean_distance_from_P_to_its_2_nearest_N_Å": [1.736, 1.739, 1.737]}, "charge_+1": {"direction": ["[1 0 0]", null, "[0 1 0]"], "change_in_formation_energy_meV": [153, 0, -127], "the_same_at_the_conduction_band_meV": [134, 0, -186], "mean_distance_from_F_to_its_1_nearest_P_Å": [1.651, 1.653, 1.654], "mean_distance_from_P_to_its_1_nearest_F_Å": [1.651, 1.653, 1.654]}, "charge_-1": {"direction": ["[0 1 0]", null, "[1 0 0]"], "change_in_formation_energy_meV": [76, 0, -172], "mean_distance_from_P_to_its_4_nearest_Ga_Å": [2.214, 2.216, 2.219], "mean_distance_from_F_to_its_3_nearest_Ga_Å": [2.001, 2.007, 2.009]}, "(+1/-1)_above_the_valence_band_eV": [1.461, 1.499, 1.477]}}, "run_times": ["HSE06 relaxation and search for lower states of the perfect supercell, in the DFT code (156 atoms): 30 s on one H200.", "HSE06 relaxation and search for lower states, in the DFT code, 3 runs (157 atoms): 29 to 42 s each on one H200.", "HSE06 relaxations and searches for lower states under strain of the perfect supercell, in the DFT code, 4 runs (156 atoms): 46 to 88 s each on one H200.", "HSE06 relaxations and searches for lower states under strain of the perfect supercell, in the DFT code (156 atoms): 52 s on one H100.", "HSE06 relaxations and searches for lower states under strain, in the DFT code, 3 runs (157 atoms): 180 to 252 s each on one H200.", "DD-r²SCAN relaxation and search for lower states of the perfect supercell, in the DFT code (156 atoms): 40 s on one H200.", "DD-r²SCAN relaxation and search for lower states, in the DFT code, 3 runs (157 atoms): 38 to 50 s each on one H200.", "r²SCAN relaxation and search for lower states of the perfect supercell, in the DFT code (156 atoms): 181 s on 8 vCPUs (AMD EPYC).", "r²SCAN relaxation and search for lower states, in the DFT code, 3 runs (157 atoms): 232 to 276 s each on 8 vCPUs (Intel Xeon)."]}